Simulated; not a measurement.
{"formula": "CsH4F5", "space_group": "I4_1/a", "property": "relaxed structure and formation energy", "method": {"name": "r²SCAN", "program": "dft", "known_error": "On oxides and halides in our tests, it missed measured formation enthalpies by 0.07 eV per atom and volumes by 1% on average. Its competing phases and elements may have used any of our builds. Put on one zero, their energies agreed within 0.13 meV per atom in nine of ten, but about one magnetic run in fifty ended in another state."}, "notes": ["A learned potential took the relaxation's first steps, and DFT finished it. No distortion of lower symmetry was looked for, except any that an order of spins or orbitals brings, so the crystal may be unstable against one.", "The hull is built from a list of measured and predicted phases of these elements, in the same method. Most of those were relaxed by a learned potential and then loosely by DFT, which in a few left the potential's cell as it was.", "The formation energy leaves out zero-point energy, which matters with so much hydrogen.", "A label such as F1 counts that element's sites, in the structure's order.", "The formation energy is relative to bcc Cs, H₂ molecules and F₂ molecules.", "Our list of phases has no other structure of this formula, so none was compared.", "The gap of a halide in r²SCAN is typically 25 to 35% too narrow, by our tests."], "structure": {"origin_choice": 2, "cell": {"a": 6.683, "c": 13.877}, "sites": [["Cs", "4a", 0, 0.25, 0.125], ["H", "16f", 0.1196, 0.1159, 0.6869], ["F", "4b", 0, 0.25, 0.625], ["F", "16f", 0.1972, 0.0238, 0.7256]], "relaxed_in": "r²SCAN", "before_relaxation": {"source": "a guess, made by putting other elements into another crystal's structure, and relaxing or resizing it with learned potentials", "space_group": "I4_1/a", "origin_choice": 2, "cell": {"a": 6.932, "c": 13.007}, "sites": [["Cs", "4a", 0, 0.25, 0.125], ["H", "16f", 0.1179, 0.1093, 0.6837], ["F", "4b", 0, 0.25, 0.625], ["F", "16f", 0.1945, 0.0155, 0.7203]]}}, "values": {"formation_energy_eV_per_atom": -1.996, "energy_above_hull_meV_per_atom": 0, "cohesive_energy_eV_per_atom": 3.44, "band_gap_eV": 8.25, "gap_is_direct": false, "least_direct_gap_eV": 8.3, "density_g_per_cm3": 2.49, "volume_Å3_per_atom": 15.5, "magnetic_order": "none", "dimensions_of_bonding": 3, "is_polar": false, "nearest_neighbours_Å": {"H–F": 0.97, "Cs–F": 3.06}, "neighbours": {"Cs": "8 F at 3.06 Å", "H": "1 F at 0.97 Å, facing 1 F at 1.48 Å (F–H···F 178°)", "F1": "4 H at 1.48 Å", "F2": "1 H at 0.97 Å and 2 Cs at 3.06 Å (Cs–F–Cs 104°)"}, "lowest_mixture_of_other_formulas": [{"formula": "CsH3F4", "space_group": "R-3c", "share_of_atoms": 0.8, "formation_energy_eV_per_atom": -2.081, "structure_is_by_analogy": true}, {"formula": "HF", "space_group": "Cmc2_1", "share_of_atoms": 0.2, "formation_energy_eV_per_atom": -1.647, "structure_is_from": "our own calculations"}], "energy_above_that_mixture_meV_per_atom": -2}, "notes_on_the_results": {"notes": ["No moments survive from a start with parallel spins.", "The band gap is indirect, from a point near k = (0.6, 0, 0) to Γ. The least direct gap lies at Γ. Here k is in the reciprocal axes of the conventional cell."]}, "run_times": {"relaxation_and_ground_state": ["The learned potential PET-MAD, first guess at the structure, which DFT may not use (20 atoms): 18 s on 4 vCPUs (AMD EPYC).", "r²SCAN single point (20 atoms, 32 k-points, spin-polarised): 9 s on 4 vCPUs (Intel Xeon).", "r²SCAN relaxation (20 atoms, 32 k-points, 9 steps): 16 s on 4 vCPUs (Intel Xeon).", "r²SCAN relaxation (20 atoms, 128 k-points, 2 steps): 7 s on 16 vCPUs (AMD EPYC).", "r²SCAN single point with band energies, 2 runs (20 atoms, 32 k-points): 5 s (bands at 33 k-points) and 7 s (bands at 49 k-points) on 16 vCPUs (AMD EPYC).", "Together these used 7.9 vCPU-minutes."]}}